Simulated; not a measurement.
{"property": "how strain changes a point defect's energies", "host": "polar orthorhombic HfO2", "formula": "HfO2", "defect": "Al on a site of Hf paired with F on a site of O", "symbol": "Al_Hf–F_O", "method": "Plane-wave PAW DFT, in a supercell of 144 sites with one k-point away from Γ, Gaussian smearing of 0.01 eV and no symmetry, at 0 K and without vibrations, dispersion or spin–orbit coupling. Each charge starts from its own lowest site, structure and spin, which a search of many sites, rebonded shapes and random moves had found in r²SCAN and HSE06, without strain and with an older build. HSE06 relaxed the atoms to 0.005 eV/Å without strain, and to 0.01 at each strain of the series. DD-r²SCAN and r²SCAN each moved the atoms again, without strain. Each method has its own lattice and elastic constants, and its cutoff's middle is 510 eV in HSE06, 570 eV in DD-r²SCAN and 570 eV in r²SCAN. DD-r²SCAN is a dielectric-dependent global hybrid on r²SCAN, whose 21.2% of exact exchange is the inverse of r²SCAN's optical permittivity. Each relaxed cell was searched for lower electronic states. A strained one starts from the unstrained structure and magnetic order, so another form may come lower under strain. Dipoles come from the stress less the perfect supercell's, averaged over the defect's own symmetry. Charged formation energies have Kumagai and Oba's correction, with r²SCAN's static permittivity and its slope in the strain. Their dipoles take the band edge's own slope, in place of the program's estimated offset.", "known_error": "Against measurements, and as a share of their mean size, HSE06 missed the volumes of 12 dopants in Si, Ge, GaAs and diamond by 20% on average, the pressure shifts of 16 levels in Si, Ge, GaAs and InP by 19%, and the traceless dipoles of 6 defects in Si and diamond by 26%, with every clear sign right. Most of those levels' shifts are largely the band's own. No other host was checked, and so no oxide or nitride.", "definitions": "Strain and stress are positive in tension. The conventional cell's a lies along x and its b in the plane of x and y, and tensors are listed as xx, yy, zz, yz, xz and xy. The elastic dipole is minus the formation energy's slope in the strain, with the atoms' chemical potentials fixed. The relaxation volume is that energy's slope in the pressure, where 1 Å³ is 6.24 meV/GPa. It's the crystal's change of volume at a fixed number of sites. An atom's listed neighbours are only its nearest, and may leave out bonds that are over about a tenth longer. A charged defect's values depend on where its electrons go, and have the Fermi level tied to the valence band's top unless they name the conduction band. Where a strain splits either edge, dipoles and slopes take its mean, while the series takes the highest valence state and the lowest conduction one. Under biaxial strain the crystal is a film on the named plane with a free face, and under uniaxial stress a bar along the named direction with free sides, both by linear elasticity. The values hold only for the printed form and its copies under the host's symmetry. Any form on an unlike site or along an unlike bond wasn't strained, though it can lie close in energy and have slopes of the other sign.", "notes": ["By the search it can also take the charge +1 and +2, at which it wasn't strained."], "host_crystal": {"space_group": "Pca2_1", "a_b_c_Å": {"HSE06": [5.245, 5.034, 5.061], "DD-r²SCAN": [5.226, 5.017, 5.043], "r²SCAN": [5.246, 5.03, 5.059]}, "volume_per_atom_Å3": {"HSE06": 11.14, "DD-r²SCAN": 11.02, "r²SCAN": 11.12}, "bulk_modulus_GPa": {"HSE06": 222, "DD-r²SCAN": 235, "r²SCAN": 223}, "elastic_constants_in_HSE06_GPa": {"C11": 384, "C12": 146, "C13": 108, "C22": 425, "C23": 134, "C33": 416, "C44": 100, "C55": 93, "C66": 137}, "band_gap_eV": {"HSE06": 6.09, "DD-r²SCAN": 6.9, "r²SCAN": 4.94}, "gap_under_pressure_meV_per_GPa": {"HSE06": 8.8, "DD-r²SCAN": 11.3, "r²SCAN": 11.1}, "dipole_to_add_per_unit_charge_for_the_conduction_band_in_HSE06_eV": [-0.1, 2.9, 3.4, 0.0, 0.0, 0.0]}, "states": [{"charge": 0, "net_spin_μB": 0, "structure_in_HSE06": {"point_group_within_0.1_Å": "1", "in_words": "One F has 1 Al at 2.01 Å and 2 Hf at 2.39 to 2.41 Å, and lies 0.30 Å from a site of O, which in the perfect crystal has 3 neighbours at a mean 2.10 Å. One Al has 5 O at 1.89 to 2.00 Å and 1 F at 2.01 Å, and lies 0.37 Å from a site of Hf, which in the perfect crystal has 7 neighbours at a mean 2.15 Å.", "nearest_atoms_Å": ["Al 0.53 -0.73 0.43", "F -0.54 0.72 -0.45", "O 0.80 0.30 2.00", "O 1.95 0.28 -0.44", "O 1.55 -2.01 1.47", "O -0.98 -1.64 1.30", "O 1.19 -1.98 -0.99", "Hf -2.44 1.98 0.25", "Hf -0.05 2.02 -2.41"]}, "Bader_charges_and_volumes_in_HSE06": "F -0.88 e and 12.4 Å³; Al +2.60 e and 3.5 Å³; the perfect host's Hf +2.78 e and 9.7 Å³; the perfect host's O -1.39 e and 11.9 Å³", "elastic_dipole_eV": {"HSE06": [0.9, -5.7, -2.5, 2.2, 3.6, -0.4], "DD-r²SCAN": [-0.3, -6.5, -3.1, 2.2, 3.9, -0.3], "r²SCAN": [0.3, -5.8, -2.7, 2.0, 3.6, -0.2]}, "relaxation_volume_Å3": {"HSE06": -1.6, "DD-r²SCAN": -2.1, "r²SCAN": -1.8}, "slopes_of_the_formation_energy": {"meV_per_%_of_biaxial_strain": {"(0 0 1)": {"HSE06": 34, "DD-r²SCAN": 49, "r²SCAN": 39}}, "meV_per_%_of_strain_under_uniaxial_stress": {"[1 0 0]": {"HSE06": -30, "DD-r²SCAN": -22, "r²SCAN": -25}}}}, {"charge": -2, "net_spin_μB": 0, "structure_in_HSE06": {"point_group_within_0.1_Å": "1", "in_words": "One F lies between the sites, with 1 Al at 1.82 Å and 1 Hf at 2.20 Å. One Al has 1 F at 1.82 Å and 5 O at 1.85 to 2.13 Å, and lies 0.39 Å from a site of Hf, which in the perfect crystal has 7 neighbours at a mean 2.15 Å. A site of O, which in the perfect crystal has 4 neighbours at a mean 2.18 Å, is empty, with 3 Hf at 2.00 to 2.12 Å and 1 Al at 2.56 Å from its middle. The host's other largest moves are O by 0.58 Å and O by 0.30 Å.", "nearest_atoms_Å": ["Al 0.72 0.64 1.04", "F 0.16 -0.02 -0.56", "O 1.20 1.36 2.67", "O -0.10 2.18 0.32", "O 2.36 1.26 0.15", "O -0.70 -0.49 1.87", "Hf -2.24 0.22 -1.69", "Hf 0.28 -1.96 -1.59", "Hf -2.01 -1.99 0.71", "O 1.87 -0.92 1.92", "O 2.10 -1.41 -0.70"]}, "Bader_charges_and_volumes_in_HSE06": "F -0.90 e and 10.6 Å³; Al +2.60 e and 3.4 Å³", "elastic_dipole_eV": {"HSE06": [-3.7, 1.2, -6.9, 5.5, 1.0, 0.7], "DD-r²SCAN": [-3.8, 1.2, -7.4, 5.8, 1.0, 0.7], "r²SCAN": [-4.1, 1.0, -7.0, 5.6, 0.8, 0.8]}, "relaxation_volume_Å3": {"HSE06": -2.5, "DD-r²SCAN": -2.5, "r²SCAN": -2.6}, "relaxation_volume_with_the_Fermi_level_at_the_conduction_band_Å3": {"HSE06": -5.3, "DD-r²SCAN": -6.1, "r²SCAN": -6.1}, "slopes_of_the_formation_energy": {"meV_per_%_of_biaxial_strain": {"(0 0 1)": {"HSE06": -15, "DD-r²SCAN": -19, "r²SCAN": -11}}, "meV_per_%_of_strain_under_uniaxial_stress": {"[1 0 0]": {"HSE06": 29, "DD-r²SCAN": 28, "r²SCAN": 32}}}}], "levels": [{"transition": "(0/-2)", "notes": ["These charges' lowest forms are different centres, on unlike sites, along unlike axes or with their parts exchanged. So this level and its shifts hold only if the defect can move from one to the other."], "above_the_valence_band_eV": {"HSE06": 5.58, "DD-r²SCAN": 6.03, "r²SCAN": 4.74}, "growth_of_its_distance_from_the_valence_band_meV_per_GPa": {"HSE06": -3, "DD-r²SCAN": -1, "r²SCAN": -2}, "growth_of_its_distance_from_the_conduction_band_meV_per_GPa": {"HSE06": 12, "DD-r²SCAN": 12, "r²SCAN": 13}}], "agreement_of_the_methods": "Each of the defect's volumes and slopes has 3 methods. Of the 8 that aren't close to zero, they agree on every sign, and their range is a median 20% of the largest size. They agree on the order of the charges' volumes.", "series_in_HSE06": {"hydrostatic_pressure": {"volume_change_%": [-1.5, 0.0, 1.5], "pressure_GPa": [3.48, 0.0, -3.15], "band_gap_eV": [6.121, 6.085, 6.062], "charge_0": {"change_in_formation_energy_meV": [-45, 0, 23], "mean_distance_from_F_to_its_1_nearest_Al_Å": [1.997, 2.006, 2.017], "mean_distance_from_Al_to_its_5_nearest_O_Å": [1.944, 1.948, 1.951]}, "charge_-2": {"change_in_formation_energy_meV": [-56, 0, 52], "mean_distance_from_F_to_its_1_nearest_Al_Å": [1.826, 1.822, 1.82], "mean_distance_from_Al_to_its_1_nearest_F_Å": [1.826, 1.822, 1.82]}, "(0/-2)_between_different_centres_above_the_valence_band_eV": [5.578, 5.583, 5.598]}, "biaxial_strain_on_(0 0 1)": {"strain_%": [-2.0, -1.0, 0.0, 1.0, 2.0], "stress_GPa": [-10.51, -5.04, 0.0, 4.52, 8.34], "volume_change_per_unit_strain": 1.42, "band_gap_eV": [6.093, 6.098, 6.085, 6.081, 6.102], "rise_of_the_valence_top_beyond_its_mean_slope_meV": [17, -2, 0, -3, -18], "charge_0": {"change_in_formation_energy_meV": [-151, -56, 0, 13, -28], "mean_distance_from_F_to_its_1_nearest_Al_Å": [1.95, 1.977, 2.006, 2.048, 2.349], "mean_distance_from_Al_to_its_5_nearest_O_Å": [1.95, 1.949, 1.948, 1.945, 1.918]}, "charge_-2": {"change_in_formation_energy_meV": [-91, -2, 0, -25, -63], "mean_distance_from_F_to_its_1_nearest_Al_Å": [1.858, 1.839, 1.822, 1.809, 1.799], "mean_distance_from_Al_to_its_1_nearest_F_Å": [1.858, 1.839, 1.822, 1.809, 1.799]}, "(0/-2)_between_different_centres_above_the_valence_band_eV": [5.613, 5.611, 5.583, 5.565, 5.566]}, "uniaxial_stress_along_[1 0 0]": {"strain_%": [-1.0, 0.0, 1.0], "stress_GPa": [-3.36, 0.0, 3.11], "volume_change_per_unit_strain": 0.54, "band_gap_eV": [6.071, 6.085, 6.102], "charge_0": {"change_in_formation_energy_meV": [20, 0, -38], "mean_distance_from_F_to_its_1_nearest_Al_Å": [2.017, 2.006, 2.0], "mean_distance_from_Al_to_its_5_nearest_O_Å": [1.949, 1.948, 1.946]}, "charge_-2": {"change_in_formation_energy_meV": [-38, 0, 24], "mean_distance_from_F_to_its_1_nearest_Al_Å": [1.835, 1.822, 1.812], "mean_distance_from_Al_to_its_1_nearest_F_Å": [1.835, 1.822, 1.812]}, "(0/-2)_between_different_centres_above_the_valence_band_eV": [5.554, 5.583, 5.614]}}, "run_times": ["HSE06 relaxation and search for lower states of the perfect supercell, in the DFT code (144 atoms): 43 s on one H200.", "HSE06 relaxation and search for lower states, in the DFT code, 2 runs (144 atoms): 38 to 48 s each on one H200.", "HSE06 relaxations and searches for lower states under strain of the perfect supercell, in the DFT code, 3 runs (144 atoms): 71 to 142 s each on one H200.", "HSE06 relaxations and searches for lower states under strain, in the DFT code, 2 runs (144 atoms): 255 to 356 s each on one H200.", "DD-r²SCAN relaxation and search for lower states of the perfect supercell, in the DFT code (144 atoms): 57 s on one H100.", "DD-r²SCAN relaxation and search for lower states, in the DFT code, 2 runs (144 atoms): 52 to 66 s each on one H200.", "r²SCAN relaxation and search for lower states of the perfect supercell, in the DFT code (144 atoms): 171 s on 16 vCPUs (AMD EPYC).", "r²SCAN relaxation and search for lower states, in the DFT code, 2 runs (144 atoms): 353 to 640 s each on 16 vCPUs (Intel Xeon)."]}